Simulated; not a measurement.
{"material": "amorphous Si₁₄Ge₉Se₇₇", "family": "chalcogenide glasses", "design": {"Ge": 9, "As": 0, "Sb": 0, "Si": 14, "Ga": 0, "chalcogens": {"Se": 100}}, "nominal_atomic_percent": {"Si": 14, "Ge": 9, "Se": 77.0}, "method": "One small cell of this glass, which a learned potential quenched from the melt. r²SCAN-D3 in the DFT code relaxed the atoms without spin, in a cell whose volume the potential had set, and HSE06 was run on the result. A gap lies between a cell's highest filled and lowest empty levels at Γ. The gap without tail states leaves about four orbitals per hundred atoms out of each band. The formation energy is from the elements' crystals, with no correction. The quench is many orders of magnitude faster than any real melt's, and the glass has no hydrogen or pores, so a deposited film may be denser or lighter. This composition may crystallise or unmix when it is really melted. In tests r²SCAN-D3 lowered the potential's resting cells by 20 to 75 meV/atom, so the potential's structures are approximate.", "check_against_measurements": "None of these values has been checked against measurements.", "atoms_in_the_cell": {"Ge": 7, "Se": 60, "Si": 11}, "shows_crystalline_order": false, "formation_energy_ev_per_atom": -0.216, "r2scan_gap_ev": 1.651, "r2scan_gap_without_tail_states_ev": 1.962, "hse06_gap_ev": 2.282, "hse06_gap_without_tail_states_ev": 2.614, "relaxation": {"converged": true, "steps": 40, "energy_change_ev": -2.16, "largest_force_left_ev_per_angstrom": 0.051}, "structure_from_the_learned_potential": {"cubic_cell_side_angstrom": 13.685, "positions_angstrom": {"Ge": [[13.016, 13.472, 7.445], [1.42, 6.429, 8.807], [7.751, 10.229, 2.299], [1.091, 0.566, 1.676], [4.437, 10.49, 1.306], [5.435, 4.704, 4.687], [5.817, 1.992, 7.223]], "Se": [[7.482, 4.671, 3.449], [10.974, 13.585, 6.263], [3.353, 8.941, 7.588], [9.785, 1.741, 11.327], [6.256, 4.263, 10.098], [8.228, 10.648, 6.139], [5.477, 6.078, 6.643], [8.07, 0.312, 0.725], [9.814, 5.372, 10.261], [10.21, 1.646, 7.67], [12.787, 0.022, 9.799], [3.935, 2.038, 8.669], [4.633, 11.774, 13.004], [0.835, 1.49, 6.751], [5.651, 8.847, 11.032], [3.754, 5.476, 3.165], [1.207, 9.011, 0.787], [7.356, 7.911, 9.649], [8.131, 9.829, 13.648], [5.987, 10.094, 6.732], [9.518, 12.076, 9.489], [1.249, 8.747, 8.722], [9.769, 6.478, 8.187], [4.832, 8.182, 0.882], [13.137, 13.079, 2.941], [3.447, 7.649, 4.075], [8.881, 8.529, 5.373], [12.368, 8.381, 5.767], [13.298, 5.578, 10.056], [12.343, 10.684, 5.282], [10.715, 5.207, 4.876], [5.844, 11.487, 2.92], [3.214, 5.739, 10.165], [2.227, 12.54, 9.213], [1.306, 13.376, 13.166], [7.576, 8.137, 3.467], [3.318, 0.164, 2.398], [0.269, 11.396, 6.85], [2.2, 10.639, 2.163], [1.48, 5.803, 13.476], [11.736, 7.795, 2.235], [8.854, 3.777, 5.117], [13.384, 7.465, 3.857], [12.629, 9.602, 1.01], [0.581, 2.883, 1.787], [11.335, 0.863, 2.487], [4.941, 2.421, 5.048], [11.505, 5.271, 7.083], [1.684, 5.594, 6.619], [4.718, 1.59, 12.848], [7.442, 3.496, 8.184], [7.026, 13.604, 7.121], [4.144, 3.362, 0.668], [9.731, 11.368, 3.047], [7.743, 12.461, 10.991], [10.91, 12.304, 13.183], [1.422, 2.77, 11.698], [3.653, 12.952, 5.902], [4.531, 12.049, 9.504], [7.384, 6.159, 13.037]], "Si": [[10.545, 0.452, 9.608], [1.924, 3.575, 0.083], [3.428, 7.03, 6.268], [6.543, 8.288, 13.062], [5.256, 12.197, 7.325], [2.67, 0.448, 7.612], [9.132, 13.544, 12.452], [3.499, 13.595, 0.126], [1.409, 5.008, 11.344], [7.664, 5.955, 10.787], [9.984, 13.001, 1.467]]}}, "structure_relaxed_by_dft": {"cubic_cell_side_angstrom": 13.685, "positions_angstrom": {"Ge": [[13.095, 13.375, 7.249], [1.964, 6.735, 8.469], [7.709, 10.428, 2.254], [0.787, 0.738, 1.451], [4.261, 10.219, 1.341], [5.4, 4.456, 4.48], [5.938, 2.098, 7.454]], "Se": [[7.347, 4.683, 3.105], [11.07, 0.362, 6.236], [2.715, 9.034, 5.745], [10.465, 1.672, 11.448], [6.735, 3.955, 10.486], [8.439, 10.588, 6.683], [5.219, 6.216, 6.066], [8.177, 1.097, 0.834], [10.179, 5.506, 10.427], [10.346, 1.643, 8.07], [12.6, 12.67, 9.476], [3.988, 2.241, 8.762], [3.589, 11.011, 12.911], [0.883, 1.555, 7.187], [5.799, 8.604, 11.198], [3.401, 4.246, 3.228], [0.778, 9.446, 0.9], [7.498, 7.781, 9.761], [8.409, 9.811, 0.048], [6.266, 10.189, 7.564], [9.327, 12.008, 10.09], [2.912, 8.876, 8.089], [10.317, 6.801, 8.463], [5.168, 8.03, 1.05], [13.027, 13.609, 3.13], [2.845, 6.558, 3.106], [8.865, 8.71, 5.367], [12.357, 8.318, 6.415], [0.117, 6.49, 9.943], [11.928, 10.473, 5.753], [10.583, 5.098, 4.852], [5.718, 11.742, 2.373], [3.581, 5.715, 9.836], [2.241, 12.726, 9.614], [0.779, 13.489, 12.96], [7.263, 8.556, 3.671], [2.955, 13.654, 2.078], [0.326, 11.606, 5.994], [2.337, 9.798, 2.702], [1.973, 5.783, 13.25], [11.614, 7.97, 2.736], [8.838, 3.518, 4.471], [13.123, 7.316, 4.352], [12.519, 10.026, 1.962], [0.495, 3.079, 1.314], [11.154, 1.285, 2.7], [5.614, 2.19, 5.123], [11.219, 5.055, 7.068], [1.518, 5.622, 6.436], [4.37, 0.849, 12.34], [7.377, 3.838, 8.182], [7.115, 0.038, 7.632], [4.126, 2.798, 13.645], [9.223, 11.928, 3.35], [7.589, 12.987, 11.37], [10.669, 12.402, 13.595], [1.189, 3.031, 11.197], [3.685, 12.951, 6.255], [4.459, 11.891, 9.729], [7.719, 6.107, 13.159]], "Si": [[10.656, 0.155, 9.752], [1.954, 3.498, 13.289], [3.129, 6.826, 5.344], [6.836, 8.243, 13.191], [5.366, 12.282, 7.656], [2.744, 0.515, 7.943], [9.192, 0.209, 12.678], [2.979, 13.15, 13.53], [1.706, 5.263, 11.043], [7.958, 5.846, 10.901], [9.793, 13.423, 1.726]]}}, "run_times": ["a learned potential's quench at 0.5 K/ps in LAMMPS, 4 melts to a run, 4 runs (400 atoms): 3,997 to 4,931 s each on 4 vCPUs (AMD EPYC, Intel Xeon).", "a learned potential's quench of 6 small cells in LAMMPS (79 atoms): 216 s on 4 vCPUs (AMD EPYC).", "r²SCAN-D3 relaxation, 6 runs (78 to 79 atoms): 128 to 759 s each on 16 vCPUs (AMD EPYC, Intel Xeon).", "r²SCAN-D3 single point, 6 runs (78 to 79 atoms): 9 to 36 s each on 16 vCPUs (AMD EPYC, Intel Xeon).", "HSE06 single point, 6 runs (78 to 79 atoms): 22 to 64 s each on 16 vCPUs (AMD EPYC, Intel Xeon)."]}